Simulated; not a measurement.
{"material": "R3m MoS₂(0001) on I-42d AgInSe₂(103)", "family": "junctions of semiconductors and insulators", "design": {"substrate": "AgInSe2", "film": "MoS2 R3m", "fit": 1}, "method": "One abrupt interface between two stoichiometric slabs in vacuum, at 0 K, with the film strained to the substrate. Indices are on the axes of each space group's standard setting. Each crystal was relaxed beforehand in r²SCAN+rVV10 in VASP. The learned potential PET-MAD ranked its faces and endings, and with D3 chose the arrangement, and but for magnetic metals and some other magnets set the film's thinning and inner displacements and each slab's far face, which DFT holds as they are. r²SCAN+rVV10 in our DFT code (PAW, 480 eV, dipole correction) relaxed up to 6 Å on each side of the interface, and the same atoms of each slab alone, for up to three pairs of endings. The values are those of the pair with the highest work of separation less the cost of its two cuts, which is the potential's less what the bare slabs gain in DFT. Band edges are those of the unstrained bulk crystals in HSE06, plus any spin–orbit shift from r²SCAN in VASP, lined up by the atoms' potentials in each slab's middle, and followed to the interface along any field there.", "check_against_measurements": {"summary": "The valence offsets were compared with published measurements on 103 pairs, whatever face was measured, and the conduction offsets on 40, many of them derived from measured gaps. They were 0.91 and 0.93 eV off (root mean square). Half of the valence offsets were within 0.38 eV, but 19 missed by over 1 eV, and the worst by 3.9 eV. Sorted afterwards, those with a face that is said to be made neutral by a partly filled plane, or with a warning of a field, did no better than predicting no change, and those with a gap of over 6 eV were about 1.2 eV off. The work and the dipole are unchecked. About a fifth of the library was added after this comparison: most of its magnets, ordered alloys and semimetals, every crystal of over 24 atoms, and those with Pr, Nd or a noble gas.", "properties": {"valence offset": {"bar": "missed, with a mean error in a change of 0.92 eV, against a bar of 0.35 and 1.76 for predicting no change", "least_change_taken_as_resolved": "0.95 eV"}, "conduction offset": {"bar": "missed, with a mean error in a change of 0.70 eV, against a bar of 0.35 and 1.42 for predicting no change", "least_change_taken_as_resolved": "0.95 eV"}}}, "known_limit": "Our DFT code often warns that a k-mesh, which is shifted off Γ, lacks the crystal's symmetry. For 107 bulk crystals with that warning, the HSE06 gaps were within 0.1 eV of VASP's. Its effect on the slabs is untested.", "warnings": ["Nothing tests how far the two crystals would react in time, or whether this interface could be grown. Other faces, endings or oxygen contents can give very different values."], "substrate": {"formula": "AgInSe2", "space_group": "I-42d", "lattice_lengths_A": [6.128, 6.128, 11.779], "face": "(103)", "cells_in_the_ending": 1, "outer_planes_before_relaxing": "Ag, Se at 0.4 Å, Ag at 0.8 Å, Se at 1.2 Å", "on_the_relaxed_bare_face": "each element's outermost atom lies at a depth of 0.0 Å for Se, 0.9 Å for Ag and 1.9 Å for In", "hse06_gap_eV": 0.88, "r2scan_rvv10_gap_without_spin_orbit_coupling_eV": 0.36, "spin_orbit_coupling_included": true, "bare_ionisation_energy_eV": 6.0, "bare_electron_affinity_eV": 5.12}, "film": {"formula": "MoS2", "space_group": "R3m", "lattice_lengths_A": [3.178, 3.178, 18.608], "face": "(0001)", "cells_in_the_ending": 1, "outer_planes_before_relaxing": "S, Mo at 1.6 Å", "on_the_relaxed_bare_face": "each element's outermost atom lies at a depth of 0.0 Å for S and 1.6 Å for Mo", "note": "The lattice lengths are the unstrained crystal's, and the bare levels the strained film's.", "hse06_gap_eV": 1.41, "r2scan_rvv10_gap_without_spin_orbit_coupling_eV": 1.02, "spin_orbit_coupling_included": true, "bare_ionisation_energy_eV": 5.63, "bare_electron_affinity_eV": 4.21}, "fit": "8 cells of MoS₂(0001) on 1 of AgInSe₂(103), with [1-210] along [010], in 66.9 Å² and 152 atoms; the film is strained by −0.8% and −3.6% in the plane and +1.5% along its normal", "values": {"valence_offset_eV": 0.35, "conduction_offset_eV": 0.88, "work_of_separation_J_per_m2": 0.23, "shortest_distance_across_A": 3.16, "interface_dipole_eV": -0.03, "alignment": "staggered (type II), with the lower conduction edge in AgInSe₂ and the higher valence edge in MoS₂"}, "standard_errors": {}, "definitions": {"valence_offset_eV": "The film's valence edge less the substrate's.", "conduction_offset_eV": "The film's conduction edge less the substrate's.", "work_of_separation_J_per_m2": "The energy to part the interface into two relaxed slabs, with the film still strained.", "shortest_distance_across_A": "The shortest distance between an atom of the substrate and one of the film.", "interface_dipole_eV": "How far joining raises the film's levels against the substrate's, from where a common vacuum level puts them."}, "search": ["the learned potential PET-MAD, with D3's dispersion, relaxed 32 placings of 2 pairs of endings, and has a work of separation of 0.26 J/m² for this one", "AgInSe₂ ends, before relaxing and in one cell of its face, in Ag, Se at 0.4 Å, Ag at 0.8 Å, Se at 1.2 Å", "MoS₂ ends, before relaxing and in one cell of its face, in S, Mo at 1.6 Å"], "other_endings": ["in the same DFT with AgInSe₂ ending in Se, In at 0.4 Å, Se at 0.8 Å, In at 1.3 Å, which ranks 0.02 J/m² behind: valence offset +0.52 eV, conduction offset +1.05 eV, dipole −0.21 eV and work of separation 0.21 J/m², with a bare ionisation energy of 6.36 eV for AgInSe₂ and S–Se nearest across (its joined cell's furthest atom, of In, moved 0.78 Å; less sure, for charge in r²SCAN's own bands)"], "bonding": "shortest distance across 3.16 Å (S–Se, the film's atom first); contacts within 1.17 times their covalent radii and 0.7 Å of both atoms' shortest: none", "structure": {"cell_A": [[6.128, 0.0, 0.0], [-3.064, 10.917, 0.0], [0.0, 0.0, 61.44]], "symbols": "Se In Se In Se Ag Se Ag Se In Se In Se Ag Se Ag Se In Se In Se Ag Se Ag Se In Se In Se Ag Se Ag Se In Se In Se Ag Se Ag Se In Se In Se Ag Se Ag Se In Se In Se Ag Se Ag S Mo S S Mo S S Mo S S Mo S S Mo S S Mo S S Mo S S Mo S S Mo S S Mo S S Mo S S Mo S S Mo S S Mo S S Mo S S Mo S S Mo S S Mo S S Mo S S Mo S S Mo S S Mo S S Mo S S Mo S S Mo S S Mo S S Mo S S Mo S S Mo S S Mo S S Mo S S Mo S", "substrate_atoms": 56, "positions_from_the_learned_potential_A": [[4.34, 5.29, 6.95], [-0.55, 3.7, 8.31], [4.66, 1.26, 8.08], [2.72, 10.36, 9.45], [1.61, 8.1, 9.15], [3.54, 6.03, 9.23], [1.47, 4.04, 9.89], [3.11, 1.99, 10.1], [-1.32, 10.68, 10.85], [0.02, 8.41, 11.17], [-1.55, 6.4, 11.6], [0.02, 4.34, 12.02], [4.56, 2.31, 12.38], [-0.0, 0.2, 12.83], [1.5, 9.04, 13.24], [3.06, 6.95, 13.66], [1.53, 4.84, 14.05], [3.06, 2.78, 14.48], [1.56, 0.7, 14.9], [-0.0, 9.53, 15.31], [-1.53, 7.47, 15.74], [-0.0, 5.36, 16.14], [4.56, 3.28, 16.55], [-0.0, 1.19, 16.96], [1.53, 10.0, 17.36], [3.06, 7.94, 17.79], [1.56, 5.86, 18.2], [3.06, 3.77, 18.62], [1.53, 1.72, 19.05], [-0.0, 10.52, 19.44], [-1.56, 8.44, 19.85], [-0.0, 6.35, 20.27], [4.6, 4.24, 20.66], [-0.0, 2.19, 21.09], [4.63, 0.1, 21.51], [3.06, 8.93, 21.92], [1.53, 6.88, 22.35], [3.06, 4.77, 22.75], [1.5, 2.68, 23.16], [3.06, 0.6, 23.57], [-1.53, 9.4, 23.97], [-0.0, 7.35, 24.4], [4.57, 5.3, 24.86], [0.04, 3.26, 25.23], [4.62, 1.19, 25.59], [2.92, 9.9, 26.01], [1.52, 7.73, 26.51], [3.49, 5.79, 27.23], [1.58, 3.77, 27.25], [3.14, 1.67, 27.66], [-1.44, 10.41, 27.97], [-0.47, 8.03, 28.12], [-1.59, 6.35, 29.55], [-0.5, 4.05, 28.84], [4.2, 2.15, 29.9], [-0.07, 0.59, 29.45], [2.37, 8.32, 54.49], [2.37, 10.13, 52.92], [2.37, 8.32, 51.34], [3.91, 7.37, 48.31], [-2.22, 9.19, 46.74], [3.91, 7.38, 45.16], [-2.22, 9.19, 42.02], [2.38, 8.28, 40.44], [-2.22, 9.19, 38.87], [2.37, 8.25, 35.81], [2.37, 10.06, 34.24], [2.37, 8.25, 32.66], [0.84, 0.13, 54.49], [0.84, 1.94, 52.92], [0.84, 0.13, 51.34], [-0.69, 10.1, 48.31], [2.38, 1.0, 46.74], [-0.69, 10.1, 45.16], [2.38, 1.01, 42.02], [0.84, 0.09, 40.44], [2.38, 1.01, 38.87], [0.84, 0.05, 35.82], [0.85, 1.87, 34.27], [0.84, 0.07, 32.67], [-0.69, 8.32, 54.49], [-0.69, 10.13, 52.92], [-0.69, 8.32, 51.34], [0.85, 7.37, 48.31], [0.84, 9.19, 46.74], [0.85, 7.38, 45.16], [0.85, 9.19, 42.02], [-0.69, 8.28, 40.44], [0.85, 9.19, 38.87], [-0.69, 8.25, 35.81], [-0.69, 10.06, 34.24], [-0.69, 8.25, 32.66], [3.9, 0.13, 54.49], [3.9, 1.94, 52.92], [3.9, 0.13, 51.34], [2.38, 10.1, 48.31], [5.44, 1.0, 46.74], [2.38, 10.1, 45.16], [5.44, 1.01, 42.02], [3.91, 0.09, 40.44], [5.44, 1.01, 38.87], [3.91, 0.05, 35.83], [3.9, 1.87, 34.26], [3.91, 0.06, 32.68], [-0.69, 2.86, 54.49], [-0.69, 4.67, 52.92], [-0.69, 2.86, 51.34], [0.85, 1.92, 48.31], [0.84, 3.73, 46.74], [0.85, 1.92, 45.16], [0.85, 3.74, 42.02], [-0.69, 2.82, 40.44], [0.85, 3.74, 38.87], [-0.69, 2.79, 35.84], [-0.69, 4.6, 34.27], [-0.68, 2.8, 32.71], [2.37, 2.86, 54.49], [2.37, 4.67, 52.92], [2.37, 2.86, 51.34], [3.91, 1.92, 48.31], [3.91, 3.73, 46.74], [3.91, 1.92, 45.16], [3.91, 3.74, 42.02], [2.38, 2.82, 40.44], [3.91, 3.74, 38.87], [2.38, 2.79, 35.85], [2.37, 4.6, 34.27], [2.37, 2.79, 32.7], [3.9, 5.59, 54.49], [3.9, 7.4, 52.92], [3.9, 5.59, 51.34], [-0.69, 4.65, 48.31], [-0.69, 6.46, 46.74], [-0.69, 4.65, 45.16], [-0.69, 6.47, 42.02], [3.91, 5.55, 40.44], [-0.69, 6.47, 38.87], [3.91, 5.53, 35.84], [3.91, 7.33, 34.24], [3.9, 5.5, 32.69], [0.84, 5.59, 54.49], [0.84, 7.4, 52.92], [0.84, 5.59, 51.34], [2.38, 4.65, 48.31], [2.38, 6.46, 46.74], [2.38, 4.65, 45.16], [2.38, 6.47, 42.02], [0.84, 5.55, 40.44], [2.38, 6.47, 38.87], [0.84, 5.53, 35.84], [0.84, 7.33, 34.24], [0.84, 5.51, 32.68]], "relaxed_positions_A": [[4.34, 5.29, 6.95], [-0.55, 3.7, 8.31], [4.66, 1.26, 8.08], [2.72, 10.36, 9.45], [1.61, 8.1, 9.15], [3.54, 6.03, 9.23], [1.47, 4.04, 9.89], [3.11, 1.99, 10.1], [-1.32, 10.68, 10.85], [0.02, 8.41, 11.17], [-1.55, 6.4, 11.6], [0.02, 4.34, 12.02], [4.56, 2.31, 12.38], [0.0, 0.2, 12.83], [1.5, 9.04, 13.24], [3.06, 6.95, 13.66], [1.53, 4.84, 14.05], [3.06, 2.78, 14.48], [1.56, 0.7, 14.9], [0.0, 9.53, 15.31], [-1.53, 7.47, 15.74], [0.0, 5.36, 16.14], [4.56, 3.28, 16.55], [0.0, 1.19, 16.96], [1.53, 10.0, 17.36], [3.06, 7.94, 17.79], [1.56, 5.86, 18.2], [3.06, 3.77, 18.62], [1.53, 1.72, 19.05], [0.0, 10.52, 19.44], [-1.56, 8.44, 19.85], [0.0, 6.35, 20.27], [4.6, 4.24, 20.66], [0.0, 2.19, 21.09], [4.63, 0.1, 21.51], [3.06, 8.93, 21.92], [1.53, 6.88, 22.35], [3.06, 4.77, 22.75], [1.5, 2.68, 23.16], [3.06, 0.6, 23.57], [-1.53, 9.4, 23.97], [0.0, 7.35, 24.4], [4.58, 5.3, 24.85], [0.04, 3.25, 25.24], [4.63, 1.18, 25.59], [2.95, 9.91, 26.04], [1.54, 7.72, 26.49], [3.46, 5.74, 27.21], [1.56, 3.75, 27.27], [3.12, 1.66, 27.65], [-1.42, 10.4, 27.99], [-0.41, 8.03, 28.13], [-1.64, 6.39, 29.5], [-0.52, 4.12, 28.84], [4.24, 2.16, 29.86], [-0.03, 0.58, 29.48], [2.37, 8.31, 54.59], [2.37, 10.12, 53.02], [2.37, 8.31, 51.44], [3.9, 7.37, 48.41], [-2.22, 9.18, 46.84], [3.9, 7.37, 45.26], [-2.22, 9.19, 42.12], [2.37, 8.27, 40.54], [-2.22, 9.19, 38.96], [2.37, 8.25, 35.82], [2.37, 10.06, 34.24], [2.37, 8.24, 32.66], [0.84, 0.12, 54.59], [0.83, 1.93, 53.02], [0.84, 0.13, 51.44], [-0.69, 10.1, 48.41], [2.37, 0.99, 46.84], [-0.69, 10.1, 45.26], [2.37, 1.0, 42.12], [0.84, 0.08, 40.54], [2.37, 1.0, 38.96], [0.84, 0.04, 35.83], [0.84, 1.87, 34.27], [0.84, 0.07, 32.66], [-0.7, 8.31, 54.59], [-0.7, 10.12, 53.02], [-0.7, 8.31, 51.44], [0.84, 7.37, 48.41], [0.84, 9.18, 46.84], [0.84, 7.37, 45.26], [0.84, 9.19, 42.12], [-0.69, 8.27, 40.54], [0.84, 9.19, 38.96], [-0.69, 8.24, 35.82], [-0.7, 10.05, 34.25], [-0.69, 8.25, 32.66], [3.9, 0.12, 54.59], [3.9, 1.93, 53.02], [3.9, 0.13, 51.44], [2.37, 10.1, 48.41], [5.44, 0.99, 46.84], [2.37, 10.1, 45.26], [5.44, 1.0, 42.12], [3.9, 0.08, 40.54], [5.44, 1.0, 38.96], [3.9, 0.05, 35.83], [3.9, 1.87, 34.26], [3.9, 0.06, 32.68], [-0.7, 2.85, 54.59], [-0.7, 4.66, 53.02], [-0.7, 2.86, 51.44], [0.84, 1.91, 48.41], [0.84, 3.72, 46.84], [0.84, 1.91, 45.26], [0.84, 3.73, 42.12], [-0.69, 2.81, 40.54], [0.84, 3.73, 38.96], [-0.69, 2.78, 35.85], [-0.69, 4.6, 34.27], [-0.68, 2.8, 32.71], [2.37, 2.85, 54.59], [2.37, 4.66, 53.02], [2.37, 2.86, 51.44], [3.9, 1.91, 48.41], [3.9, 3.72, 46.84], [3.9, 1.91, 45.26], [3.9, 3.73, 42.12], [2.37, 2.81, 40.54], [3.9, 3.73, 38.96], [2.37, 2.78, 35.85], [2.37, 4.6, 34.27], [2.37, 2.79, 32.69], [3.9, 5.58, 54.59], [3.9, 7.39, 53.02], [3.9, 5.58, 51.44], [-0.69, 4.64, 48.41], [-0.69, 6.45, 46.84], [-0.69, 4.64, 45.26], [-0.69, 6.46, 42.12], [3.9, 5.54, 40.54], [-0.69, 6.46, 38.96], [3.9, 5.53, 35.84], [3.9, 7.33, 34.24], [3.9, 5.5, 32.69], [0.84, 5.58, 54.59], [0.83, 7.39, 53.02], [0.84, 5.58, 51.44], [2.37, 4.64, 48.41], [2.37, 6.45, 46.84], [2.37, 4.64, 45.26], [2.37, 6.46, 42.12], [0.84, 5.54, 40.54], [2.37, 6.46, 38.96], [0.84, 5.53, 35.84], [0.84, 7.33, 34.24], [0.84, 5.5, 32.68]], "largest_force_eV_per_A": 0.04}, "notes_on_the_results": {"warnings": ["Alone, the slab of AgInSe₂ has rearranged, moving an atom of Ag by 1.2 Å, much as in the joined cell. Its bare levels are that slab's, and the work is measured against it."]}, "run_times": ["structure search with the learned potential PET-MAD and D3 (152 atoms): 303 s on 16 vCPUs (AMD EPYC).", "r²SCAN+rVV10 potentials and edges of a bulk crystal in our DFT code, 2 runs (3 to 8 atoms): 7 to 9 s each on 16 vCPUs (AMD EPYC).", "HSE06 band edges of a bulk crystal in our DFT code, 2 runs (3 to 8 atoms): 14 to 17 s each on 16 vCPUs (AMD EPYC).", "r²SCAN+rVV10 relaxation of a slab in our DFT code, 5 runs (56 to 152 atoms): 40 to 477 s each on 16 vCPUs (AMD EPYC, Intel Xeon).", "r²SCAN+rVV10 single point of a slab in our DFT code, 5 runs (56 to 152 atoms): 41 to 202 s each on 16 vCPUs (AMD EPYC, Intel Xeon)."]}